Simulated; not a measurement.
{"material": "amorphous Al₅₇Y₃₂Si₁₁ oxide", "family": "silicate, aluminate and oxynitride glasses", "design": {"Al": 57, "Mg": 0, "Sr": 0, "La": 0, "Y": 32, "Sc": 0, "Ta": 0, "Ti": 0, "nitrogen": 0}, "nominal_atomic_percent": {"Al": 22.31, "Y": 12.52, "Si": 4.3, "O": 60.86}, "method": "One small cell of this glass, which a learned potential quenched from the melt. r²SCAN in the DFT code relaxed the atoms without spin, in a cell whose volume the potential had set, and HSE06 was run on the result. A gap lies between a cell's highest filled and lowest empty levels at Γ, so tail and defect states count. The formation energy is from the elements' crystals and O₂ and N₂ molecules, with no correction. The quench is many orders of magnitude faster than any real melt's, and the glass has no hydrogen or pores, so a deposited film may be denser or lighter. This composition may crystallise or unmix when it is really melted.", "check_against_measurements": "None of these values has been checked against measurements.", "atoms_in_the_cell": {"Al": 18, "O": 50, "Si": 4, "Y": 10}, "shows_crystalline_order": false, "formation_energy_ev_per_atom": -3.336, "r2scan_gap_ev": 4.599, "hse06_gap_ev": 5.647, "relaxation": {"converged": true, "steps": 5, "energy_change_ev": -0.045, "largest_force_left_ev_per_angstrom": 0.048}, "structure_from_the_learned_potential": {"cubic_cell_side_angstrom": 10.147, "positions_angstrom": {"Al": [[3.299, 3.006, 1.827], [8.454, 2.981, 3.723], [6.214, 2.922, 6.135], [2.191, 4.869, 0.063], [2.616, 0.765, 9.968], [5.96, 5.363, 7.601], [8.526, 8.907, 0.408], [7.937, 5.247, 5.185], [3.965, 6.27, 2.066], [6.283, 8.743, 2.484], [7.029, 5.621, 2.223], [6.844, 2.855, 8.941], [9.65, 6.165, 1.038], [9.842, 1.045, 8.885], [1.652, 6.322, 7.406], [5.934, 7.122, 10.028], [6.359, 8.187, 5.497], [9.254, 3.571, 0.681]], "O": [[9.847, 1.909, 0.286], [6.596, 1.791, 7.481], [9.472, 4.338, 5.131], [1.97, 2.666, 6.188], [5.556, 5.914, 1.188], [5.645, 0.286, 2.177], [2.73, 3.058, 3.678], [4.624, 8.067, 9.255], [8.452, 3.531, 9.072], [1.164, 9.557, 3.601], [6.764, 6.56, 8.579], [6.752, 9.087, 6.977], [6.487, 1.663, 0.047], [0.118, 6.525, 2.676], [8.248, 5.054, 1.124], [9.558, 1.449, 4.375], [4.639, 7.922, 5.292], [1.419, 0.86, 8.694], [9.287, 7.428, 10.047], [2.491, 1.311, 1.599], [7.183, 2.326, 4.87], [9.555, 9.076, 5.947], [7.652, 6.92, 5.607], [0.44, 4.839, 0.301], [9.915, 3.4, 2.552], [5.031, 2.811, 1.995], [3.176, 0.749, 4.856], [10.05, 6.091, 7.295], [4.044, 0.999, 8.94], [2.952, 6.573, 0.39], [9.541, 1.628, 7.21], [4.496, 2.871, 5.866], [2.761, 4.778, 1.871], [7.397, 7.294, 2.633], [2.929, 3.222, 0.007], [7.075, 4.452, 6.53], [3.804, 5.869, 3.827], [5.495, 3.951, 8.552], [7.337, 4.654, 3.657], [6.748, 8.615, 0.488], [2.114, 7.737, 8.314], [8.69, 9.822, 9.041], [2.082, 4.827, 8.302], [9.034, 9.536, 1.92], [2.262, 6.384, 5.74], [6.985, 9.227, 4.205], [2.637, 9.206, 0.418], [7.681, 2.235, 2.232], [4.644, 5.676, 6.522], [4.572, 8.022, 2.365]], "Si": [[3.868, 6.48, 5.336], [3.024, 7.94, 9.617], [6.215, 1.762, 1.698], [3.164, 2.359, 5.071]], "Y": [[1.212, 4.839, 3.65], [0.969, 0.5, 5.7], [8.692, 7.736, 7.685], [0.176, 1.119, 2.315], [3.269, 9.73, 2.876], [7.965, 0.583, 5.895], [9.944, 3.863, 7.33], [5.882, 10.057, 8.824], [3.464, 2.991, 8.061], [9.276, 8.277, 3.72]]}}, "structure_relaxed_by_dft": {"cubic_cell_side_angstrom": 10.147, "positions_angstrom": {"Al": [[3.305, 3.002, 1.828], [8.446, 2.979, 3.72], [6.202, 2.921, 6.118], [2.188, 4.86, 0.066], [2.618, 0.768, 9.978], [5.945, 5.361, 7.604], [8.544, 8.905, 0.4], [7.921, 5.248, 5.189], [3.971, 6.259, 2.067], [6.291, 8.74, 2.48], [7.042, 5.624, 2.22], [6.838, 2.864, 8.932], [9.651, 6.158, 1.025], [9.855, 1.039, 8.883], [1.653, 6.34, 7.417], [5.936, 7.124, 10.031], [6.356, 8.195, 5.498], [9.256, 3.566, 0.677]], "O": [[9.842, 1.907, 0.287], [6.599, 1.792, 7.476], [9.458, 4.332, 5.146], [1.966, 2.667, 6.189], [5.564, 5.907, 1.186], [5.66, 0.282, 2.169], [2.73, 3.065, 3.676], [4.614, 8.071, 9.276], [8.444, 3.546, 9.058], [1.156, 9.55, 3.606], [6.756, 6.556, 8.577], [6.766, 9.087, 6.981], [6.501, 1.662, 0.042], [0.122, 6.514, 2.671], [8.249, 5.051, 1.116], [9.559, 1.453, 4.374], [4.638, 7.922, 5.292], [1.434, 0.87, 8.695], [9.31, 7.431, 10.04], [2.496, 1.31, 1.609], [7.184, 2.324, 4.868], [9.561, 9.074, 5.957], [7.647, 6.921, 5.607], [0.439, 4.832, 0.297], [9.908, 3.41, 2.555], [5.035, 2.804, 1.985], [3.161, 0.764, 4.843], [10.057, 6.107, 7.291], [4.049, 0.999, 8.954], [2.941, 6.573, 0.403], [9.555, 1.633, 7.209], [4.486, 2.869, 5.865], [2.753, 4.77, 1.868], [7.42, 7.295, 2.614], [2.909, 3.208, 0.011], [7.055, 4.448, 6.53], [3.804, 5.882, 3.832], [5.47, 3.949, 8.555], [7.351, 4.662, 3.651], [6.765, 8.619, 0.46], [2.115, 7.749, 8.33], [8.713, 9.809, 9.025], [2.082, 4.839, 8.307], [9.035, 9.533, 1.923], [2.258, 6.412, 5.748], [7.0, 9.221, 4.207], [2.621, 9.213, 0.433], [7.684, 2.226, 2.23], [4.626, 5.68, 6.529], [4.576, 8.012, 2.356]], "Si": [[3.863, 6.489, 5.339], [3.018, 7.945, 9.643], [6.222, 1.755, 1.694], [3.155, 2.367, 5.069]], "Y": [[1.197, 4.824, 3.642], [0.977, 0.484, 5.694], [8.688, 7.744, 7.673], [0.183, 1.112, 2.319], [3.259, 9.72, 2.88], [7.971, 0.592, 5.903], [9.941, 3.862, 7.338], [5.876, 10.049, 8.832], [3.453, 2.984, 8.069], [9.281, 8.272, 3.723]]}}, "run_times": ["a learned potential's quench at 7 K/ps in LAMMPS, 4 melts to a run, 4 runs (399 to 401 atoms): 3,506 to 5,188 s each on 4 vCPUs (AMD EPYC).", "a learned potential's quench of 6 small cells in LAMMPS (79 atoms): 324 s on 4 vCPUs (AMD EPYC).", "r²SCAN relaxation, 6 runs (79 to 82 atoms): 20 to 40 s each on 16 vCPUs (AMD EPYC, Intel Xeon).", "r²SCAN single point, 6 runs (79 to 82 atoms): 8 to 11 s each on 16 vCPUs (AMD EPYC, Intel Xeon).", "HSE06 single point, 6 runs (79 to 82 atoms): 14 to 20 s each on 16 vCPUs (AMD EPYC)."]}